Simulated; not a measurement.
{"subject": "Diffusion of the Si vacancy along the (103)[010] symmetric tilt boundary of WSi2 (C11b)", "series": ["Vacancies, alone or with a guest, diffusing along the (103)[010] symmetric tilt boundary of WSi2 (C11b), in which the moving element changes", "Diffusion of the Si vacancy along grain boundaries of WSi2 (C11b), in which the boundary changes"], "method": "Plane-wave PAW r²SCAN, at a cutoff of 330 eV, with no spin–orbit coupling, zero-point energy, tunnelling or entropy. The periodic cell has 210 sites and one defect, 10.1 Å from its images. Its size is fixed, as are the atoms at its second boundary, 14.2 Å away. The perfect crystal's cell has 81 sites, and meshes that are about as dense. The perfect crystal's lowest form was also relaxed in r²SCAN in a cell of 432 sites. That changes its lowest energy by -0.47 eV in r²SCAN, -0.40 eV in PBEsol and -0.39 eV in RPBE, and the segregation energies count from there. The perfect crystal's barriers are still the smaller cell's. A learned potential proposed the defect's forms and the hops between them, some of several atoms at once, within about 4.5 Å of the boundary. An optimiser of ours then relaxed on r²SCAN's forces the forms that might be lowest, and the forms and saddles of the lowest routes, aiming at 0.03 eV/Å, on 4 k-points and with a Gaussian smearing of 0.25 eV. Those runs had no spin. Each relaxed hop was traced from end to end, in steps that move no atom by more than about 1 Å, so a short one may have no points but its ends and its top. No frequencies were calculated. Each energy is a single point on 19 k-points, with a search for lower electronic states, extrapolated from a smearing of 0.15 eV. There the program solves a few k-points and interpolates to the rest, and the search's trials take a coarser mesh. The other methods are such single points on r²SCAN's deciding structures, on 19 k-points, scaled to their own volume of WSi2: PBEsol (330 eV, lengths × 0.9988) and RPBE (330 eV, lengths × 1.011). Lengths, charges and moments are r²SCAN's. A route is a chain of hops that carries the defect on without end, at least partly along the named direction, and its migration barrier is its highest point over that defect's lowest form. Either element could hop into the vacancy, making antisites near it (up to three in the search's starts), so the defect is any such group that lacks one Si atom, and it travels whole. Routes that need a second vacancy are left out. The clean boundary has the crystal's composition, and a strongly bound defect may mean that a real one doesn't. Each migration barrier counts from the lowest state in its own cell, so where the boundary binds the mover it can have a higher one than the crystal and still carry more.", "known_errors": "In random cases without a gap, a second search, twice as hard and on another potential, changed the easiest direction's value by 0.03 eV on average (2% of the mean value), and by over 0.1 eV in 4 of 32, and the other direction's by 0.02 eV on average (1% of the mean value), and by over 0.1 eV in 3 of 32. In tests, mostly of metals' grain boundaries, a new search in a cell of about twice the area changed the easiest direction's value by 0.15 eV on average (8% of the mean value), and by over 0.1 eV in 7 of 12, and the other direction's by 0.13 eV on average (6% of the mean value), and by over 0.1 eV in 3 of 11. One ordered boundary or interface at 0 K isn't a real one, which is more disordered and has many routes. In MoSi2 and WSi2 a defect's energy can converge slowly with the cell's size. So a weak binding's sign may differ at a lower coverage. ", "lab_check": "Too few measurements could be compared to pass or fail our migration barriers in conducting compounds. The mean error of r²SCAN was 1.56 eV for 3 loosely measured activation energies of guests in films of TiN (205% of their size, with all of ours too high). Such measurements disagree widely, and a film may have open gaps between its grains.", "clean_boundary": {"method": "r²SCAN", "crystal": "C11b", "disorientation_deg": 78.16, "energy_J_m2": 0.89, "excess_volume_A": 0.03, "work_of_separation_J_m2": 4.23, "roomiest_hole_radius_A": 1.75, "roomiest_hole_radius_in_the_bulk_A": 1.74, "repeat_in_coincidence_cells": 1, "found_by": "A search of 1,704 trials on interatomic potentials, ranked by the learned PET-MAD, varied the grains' slide, the boundary's number of atoms and its repeat, at the crystal's composition. r²SCAN relaxed the lowest candidates, and this is the lowest of those that ended soundly, or the simplest that ties with it."}, "in_the_perfect_crystal": [{"defect": "the Si vacancy", "searched": {"PET-MAD": {"starts": 284, "forms": 251, "paths": 24}, "r²SCAN": {"forms": 8, "paths": 1}}, "forms": [{"form": "A", "emptiest_Si_site_before_it_was_emptied": {"neighbours_A": {"Si": [2.58, 2.63, 2.63, 2.63, 2.63, 3.21, 3.21, 3.21, 3.21], "W": [2.61, 2.61, 2.61, 2.61, 2.61]}, "next_atom_beyond_those_A": 4.12, "Voronoi_volume_A3": 13.4}, "nearest_atom_to_that_site_now_A": 2.44, "over_the_lowest_form_eV": {"r²SCAN": 0.0}}, {"form": "B", "antisites": ["W on Si, 2.6 Å from the empty site"], "element_of_the_empty_site": "W", "emptiest_W_site_before_it_was_emptied": {"neighbours_A": {"Si": [2.61, 2.61, 2.61, 2.61, 2.61, 2.61, 2.61, 2.61, 2.61, 2.61], "W": [3.21, 3.21, 3.21, 3.21]}, "next_atom_beyond_those_A": 4.14, "Voronoi_volume_A3": 13.4}, "nearest_atom_to_that_site_now_A": 2.03, "over_the_lowest_form_eV": {"r²SCAN": 3.32}}, {"form": "C", "antisites": ["Si on W, 2.6 Å from the empty site"], "atoms_between_sites": ["W"], "element_of_the_empty_site": "Si", "emptiest_Si_site_before_it_was_emptied": {"neighbours_A": {"Si": [2.58, 2.63, 2.63, 2.63, 2.63, 3.21, 3.21, 3.21, 3.21], "W": [2.61, 2.61, 2.61, 2.61, 2.61]}, "next_atom_beyond_those_A": 4.12, "Voronoi_volume_A3": 13.4}, "nearest_atom_to_that_site_now_A": 1.93, "host_atoms_well_off_their_sites": 1, "over_the_lowest_form_eV": {"r²SCAN": 3.85}}, {"form": "D", "antisites": ["Si on W, 2.6 Å from the empty site"], "atoms_between_sites": ["W"], "element_of_the_empty_site": "Si", "emptiest_Si_site_before_it_was_emptied": {"neighbours_A": {"Si": [2.58, 2.63, 2.63, 2.63, 2.63, 3.21, 3.21, 3.21, 3.21], "W": [2.61, 2.61, 2.61, 2.61, 2.61]}, "next_atom_beyond_those_A": 4.12, "Voronoi_volume_A3": 13.4}, "nearest_atom_to_that_site_now_A": 1.94, "over_the_lowest_form_eV": {"r²SCAN": 4.35}}, {"form": "E", "antisites": ["Si on W, 2.6 Å from the empty site"], "atoms_between_sites": ["W"], "element_of_the_empty_site": "Si", "emptiest_Si_site_before_it_was_emptied": {"neighbours_A": {"Si": [2.58, 2.63, 2.63, 2.63, 2.63, 3.21, 3.21, 3.21, 3.21], "W": [2.61, 2.61, 2.61, 2.61, 2.61]}, "next_atom_beyond_those_A": 4.12, "Voronoi_volume_A3": 13.4}, "nearest_atom_to_that_site_now_A": 2.13, "over_the_lowest_form_eV": {"r²SCAN": 4.54}}, {"form": "F", "antisites": ["Si on W, 2.6 Å from the empty site"], "atoms_between_sites": ["W"], "element_of_the_empty_site": "Si", "emptiest_Si_site_before_it_was_emptied": {"neighbours_A": {"Si": [2.58, 2.63, 2.63, 2.63, 2.63, 3.21, 3.21, 3.21, 3.21], "W": [2.61, 2.61, 2.61, 2.61, 2.61]}, "next_atom_beyond_those_A": 4.12, "Voronoi_volume_A3": 13.4}, "nearest_atom_to_that_site_now_A": 1.81, "host_atoms_well_off_their_sites": 1, "over_the_lowest_form_eV": {"r²SCAN": 4.54}}, {"form": "G", "antisites": ["Si on W, 2.6 Å from the empty site", "W on Si, 3.2 Å from the empty site"], "element_of_the_empty_site": "Si", "emptiest_Si_site_before_it_was_emptied": {"neighbours_A": {"Si": [2.58, 2.63, 2.63, 2.63, 2.63, 3.21, 3.21, 3.21, 3.21], "W": [2.61, 2.61, 2.61, 2.61, 2.61]}, "next_atom_beyond_those_A": 4.12, "Voronoi_volume_A3": 13.4}, "nearest_atom_to_that_site_now_A": 2.45, "over_the_lowest_form_eV": {"r²SCAN": 4.71}}], "main_hops": [{"hop": 1, "between_forms": ["A", "A"], "atoms_that_move_A": [["Si", 2.33]], "Si_at_the_top": {"neighbours_A": {"W": [2.36, 2.36], "Si": [2.54, 2.54, 2.66, 2.66]}, "next_atom_beyond_those_A": 3.16, "Voronoi_volume_A3": 16.4, "Bader_charge_e": 0.13}, "top_over_its_two_ends_eV": {"r²SCAN": [0.68, 0.68]}, "top_over_the_lowest_form_eV": {"r²SCAN": 0.68}}], "lowest_route_in_any_direction": {"hops_in_a_repeat": 2, "repeat_A": 3.21, "highest_hop": 1, "migration_barrier_eV": {"r²SCAN": 0.68, "PBEsol": 0.67, "RPBE": 0.62}}}], "at_the_boundary": [{"defect": "the Si vacancy", "searched": {"PET-MAD": {"starts": 788, "forms": 256, "paths": 40}, "r²SCAN": {"forms": 8, "paths": 4}}, "forms": [{"form": "A", "emptiest_Si_site_before_it_was_emptied": {"height_A": 0.0, "neighbours_A": {"Si": [2.58, 2.58, 2.67, 2.67, 3.21, 3.21, 3.24, 3.24], "W": [2.58, 2.58, 2.64, 2.64, 2.64, 2.64]}, "next_atom_beyond_those_A": 4.07, "Voronoi_volume_A3": 13.5}, "nearest_atom_to_that_site_now_A": 2.43, "over_the_lowest_form_eV": {"r²SCAN": 0.0}}, {"form": "B", "emptiest_Si_site_before_it_was_emptied": {"height_A": 0.0, "neighbours_A": {"W": [2.6, 2.6, 2.63, 2.63], "Si": [2.62, 2.62, 2.62, 2.62, 2.67, 2.67, 3.2, 3.2, 3.21, 3.21]}, "next_atom_beyond_those_A": 4.07, "Voronoi_volume_A3": 13.6}, "nearest_atom_to_that_site_now_A": 2.51, "over_the_lowest_form_eV": {"r²SCAN": 0.42}}, {"form": "C", "emptiest_Si_site_before_it_was_emptied": {"height_A": 2.03, "neighbours_A": {"Si": [2.59, 2.62, 2.62, 2.63, 2.63, 3.21, 3.21, 3.22, 3.24], "W": [2.61, 2.61, 2.62, 2.62, 2.62]}, "next_atom_beyond_those_A": 4.05, "Voronoi_volume_A3": 13.5}, "nearest_atom_to_that_site_now_A": 2.44, "over_the_lowest_form_eV": {"r²SCAN": 0.83}}, {"form": "D", "emptiest_Si_site_before_it_was_emptied": {"height_A": 2.03, "neighbours_A": {"Si": [2.58, 2.62, 2.62, 2.63, 2.63, 3.2, 3.21, 3.21, 3.21], "W": [2.61, 2.61, 2.61, 2.62, 2.62]}, "next_atom_beyond_those_A": 4.06, "Voronoi_volume_A3": 13.5}, "nearest_atom_to_that_site_now_A": 2.42, "over_the_lowest_form_eV": {"r²SCAN": 1.07}}, {"form": "E", "emptiest_Si_site_before_it_was_emptied": {"height_A": 4.05, "neighbours_A": {"Si": [2.59, 2.63, 2.63, 2.63, 2.63, 3.2, 3.21, 3.21, 3.21], "W": [2.61, 2.61, 2.61, 2.61, 2.61]}, "next_atom_beyond_those_A": 4.11, "Voronoi_volume_A3": 13.4}, "nearest_atom_to_that_site_now_A": 2.47, "over_the_lowest_form_eV": {"r²SCAN": 1.29}}, {"form": "F", "emptiest_Si_site_before_it_was_emptied": {"height_A": 4.06, "neighbours_A": {"Si": [2.58, 2.62, 2.62, 2.63, 2.63, 3.21, 3.21, 3.21, 3.22], "W": [2.61, 2.61, 2.61, 2.61, 2.61]}, "next_atom_beyond_those_A": 4.11, "Voronoi_volume_A3": 13.4}, "nearest_atom_to_that_site_now_A": 2.42, "over_the_lowest_form_eV": {"r²SCAN": 1.38}}, {"form": "G", "antisites": ["W on Si, 2.6 Å from the empty site"], "element_of_the_empty_site": "W", "emptiest_W_site_before_it_was_emptied": {"height_A": 2.04, "neighbours_A": {"Si": [2.61, 2.61, 2.61, 2.61, 2.61, 2.61, 2.61, 2.63, 2.64, 2.64], "W": [3.2, 3.21, 3.21, 3.22]}, "next_atom_beyond_those_A": 4.08, "Voronoi_volume_A3": 13.5}, "nearest_atom_to_that_site_now_A": 2.06, "over_the_lowest_form_eV": {"r²SCAN": 2.96}}, {"form": "H", "antisites": ["Si on W, 2.6 Å from the empty site", "W on Si, 4.6 Å from the empty site"], "element_of_the_empty_site": "Si", "emptiest_Si_site_before_it_was_emptied": {"height_A": 0.0, "neighbours_A": {"Si": [2.58, 2.58, 2.67, 2.67, 3.21, 3.21, 3.24, 3.24], "W": [2.58, 2.58, 2.64, 2.64, 2.64, 2.64]}, "next_atom_beyond_those_A": 4.07, "Voronoi_volume_A3": 13.5}, "nearest_atom_to_that_site_now_A": 2.28, "over_the_lowest_form_eV": {"r²SCAN": 3.29}}], "main_hops": [{"hop": 1, "between_forms": ["B", "A"], "atoms_that_move_A": [["Si", 2.67]], "Si_at_the_top": {"height_A": 0.0, "neighbours_A": {"W": [2.38, 2.38, 2.91, 2.91], "Si": [2.62, 2.67, 2.67, 2.67]}, "next_atom_beyond_those_A": 2.99, "Voronoi_volume_A3": 15.9, "Bader_charge_e": 0.13}, "top_over_its_two_ends_eV": {"r²SCAN": [0.75, 1.18]}, "top_over_the_lowest_form_eV": {"r²SCAN": 1.18}}, {"hop": 2, "between_forms": ["C", "B"], "atoms_that_move_A": [["Si", 2.35]], "Si_at_the_top": {"height_A": 1.02, "neighbours_A": {"W": [2.37, 2.4], "Si": [2.39, 2.41]}, "next_atom_beyond_those_A": 2.84, "Voronoi_volume_A3": 16.6, "Bader_charge_e": 0.03}, "top_over_its_two_ends_eV": {"r²SCAN": [0.49, 0.9]}, "top_over_the_lowest_form_eV": {"r²SCAN": 1.32}}, {"hop": 3, "between_forms": ["D", "C"], "atoms_that_move_A": [["Si", 2.32]], "Si_at_the_top": {"height_A": 2.18, "neighbours_A": {"W": [2.37, 2.4], "Si": [2.41, 2.43]}, "next_atom_beyond_those_A": 2.78, "Voronoi_volume_A3": 16.3, "Bader_charge_e": 0.08}, "top_over_its_two_ends_eV": {"r²SCAN": [0.48, 0.72]}, "top_over_the_lowest_form_eV": {"r²SCAN": 1.56}}, {"hop": 4, "between_forms": ["A", "D"], "atoms_that_move_A": [["Si", 2.27]], "Si_at_the_top": {"height_A": 0.85, "neighbours_A": {"W": [2.39, 2.39, 2.4, 2.4]}, "next_atom_beyond_those_A": 2.97, "Voronoi_volume_A3": 17.3, "Bader_charge_e": 0.03}, "top_over_its_two_ends_eV": {"r²SCAN": [1.72, 0.64]}, "top_over_the_lowest_form_eV": {"r²SCAN": 1.72}}], "lowest_route_along_[010]": {"hops_in_a_repeat": 2, "repeat_A": {"[010]": 3.21, "[-301]": 0.0}, "highest_hop": 1, "migration_barrier_eV": {"r²SCAN": 1.18, "PBEsol": 1.09, "RPBE": 1.08}}, "lowest_route_along_[-301]": {"hops_in_a_repeat": 4, "repeat_A": {"[010]": 4.82, "[-301]": 6.2}, "highest_hop": 4, "migration_barrier_eV": {"r²SCAN": 1.72, "PBEsol": 1.59, "RPBE": 1.51}}}], "result": {"in the perfect crystal": {"migration_barrier_eV": {"r²SCAN": 0.68, "PBEsol": 0.67, "RPBE": 0.62}}, "along [010]": {"migration_barrier_eV": {"r²SCAN": 1.18, "PBEsol": 1.09, "RPBE": 1.08}}, "along [-301]": {"migration_barrier_eV": {"r²SCAN": 1.72, "PBEsol": 1.59, "RPBE": 1.51}}, "segregation_energy_eV_negative_if_bound": {"r²SCAN": -1.24, "PBEsol": -1.14, "RPBE": -1.05}, "easiest_top_over_the_lowest_state_in_the_perfect_crystal_eV": {"r²SCAN": -0.07, "PBEsol": -0.05, "RPBE": 0.04}, "easiest_direction_less_the_perfect_crystal_eV": {"r²SCAN": 0.5, "PBEsol": 0.42, "RPBE": 0.46}, "agreement": "The methods agree on the sign. In r²SCAN, PBEsol and RPBE the migration barrier is higher along the boundary. They span 0.08 eV, or 16% of the largest.", "with_the_segregation_energy_counted": {"about": "That difference plus the segregation energy is the change in the activation energy of the flux that this defect carries, while it's dilute and in equilibrium with the perfect crystal. A strongly bound one soon fills its sites, and then gains less. Another defect may carry more.", "easiest_direction_less_the_perfect_crystal_eV": {"r²SCAN": -0.75, "PBEsol": -0.73, "RPBE": -0.59}, "agreement": "The methods agree on the sign. In r²SCAN, PBEsol and RPBE that flux has a lower activation energy along the boundary. They span 0.16 eV, or 21% of the largest."}, "log10_rates": {"about": "The common logarithm of (kT/h) exp(−E/kT), per second, with that migration barrier as E. The prefactor is assumed, and entropies and correlation are left out, so it may be off by a few powers of ten. It's for a defect that is already there.", "at_100_C": {"easiest direction": {"r²SCAN": -3.0, "PBEsol": -1.8, "RPBE": -1.7, "spread": 1.3}, "perfect crystal": {"r²SCAN": 3.7, "PBEsol": 3.8, "RPBE": 4.5, "spread": 0.8}}, "at_400_C": {"easiest direction": {"r²SCAN": 4.3, "PBEsol": 5.0, "RPBE": 5.1, "spread": 0.8}, "perfect crystal": {"r²SCAN": 8.1, "PBEsol": 8.1, "RPBE": 8.5, "spread": 0.4}}}}, "structures": {"of": "the Si vacancy, at the boundary, relaxed in r²SCAN", "cell_A": [[8.029, -6.1993, 0.0], [8.029, 6.1993, 0.0], [0.0, 0.0, 28.3494]], "boundary_at_z_A": 14.17, "symbols": "W W W W W Si Si Si Si Si Si Si Si Si Si W W W W W W W W W W W W W W W W W W W W W W W W W W W W W W W W W W W W W W W W W W W W W W W W W W W W W W W W W W W W W W W W W Si Si Si Si Si Si Si Si Si Si Si Si Si Si Si Si Si Si Si Si Si Si Si Si Si Si Si Si Si Si Si Si Si Si Si Si Si Si Si Si Si Si Si Si Si Si Si Si Si Si Si Si Si Si Si Si Si Si Si Si Si Si Si Si Si Si Si Si Si Si Si Si Si Si Si Si Si Si Si Si Si Si Si Si Si Si Si Si Si Si Si Si Si Si Si Si Si Si Si Si Si Si Si Si Si Si Si Si Si Si Si Si Si Si Si Si Si Si Si Si Si Si Si Si Si Si Si Si Si", "lowest_form_A": [[1.61, 2.52, 0.0], [4.82, 2.52, 0.0], [8.03, 2.52, 0.0], [11.24, 2.52, 0.0], [14.45, 2.52, 0.0], [0.0, 0.5, 0.0], [0.0, 4.56, 0.0], [3.21, 0.5, 0.0], [3.21, 4.56, 0.0], [6.42, 0.5, 0.0], [6.42, 4.56, 0.0], [9.64, 0.5, 0.0], [9.64, 4.56, 0.0], [12.85, 0.5, 0.0], [12.85, 4.56, 0.0], [1.61, 0.03, 2.04], [0.0, 3.75, 4.06], [0.0, 1.25, 6.08], [1.61, 4.96, 8.1], [1.61, 2.48, 10.14], [-0.04, 6.2, 12.12], [-0.02, 3.66, 14.18], [-0.04, 6.2, 16.24], [1.61, 2.48, 18.22], [1.61, 4.96, 20.25], [0.0, 1.25, 22.27], [0.0, 3.75, 24.29], [1.6, 0.03, 26.31], [4.82, 0.03, 2.04], [3.21, 3.75, 4.06], [3.21, 1.25, 6.08], [4.82, 4.96, 8.1], [4.82, 2.47, 10.12], [3.25, 6.2, 12.12], [3.24, 3.66, 14.18], [3.25, 6.2, 16.23], [4.82, 2.47, 18.23], [4.82, 4.96, 20.25], [3.21, 1.25, 22.27], [3.21, 3.75, 24.29], [4.82, 0.03, 26.31], [8.03, 0.03, 2.04], [6.42, 3.75, 4.06], [6.42, 1.25, 6.08], [8.03, 4.96, 8.1], [8.03, 2.47, 10.13], [6.43, 6.19, 12.15], [6.43, 3.71, 14.18], [6.43, 6.19, 16.2], [8.03, 2.47, 18.22], [8.03, 4.96, 20.25], [6.42, 1.25, 22.27], [6.42, 3.75, 24.29], [8.03, 0.03, 26.31], [11.24, 0.03, 2.04], [9.64, 3.75, 4.06], [9.64, 1.25, 6.08], [11.24, 4.96, 8.1], [11.24, 2.47, 10.13], [9.64, 6.19, 12.14], [9.64, 3.72, 14.18], [9.64, 6.19, 16.21], [11.24, 2.47, 18.22], [11.24, 4.96, 20.25], [9.63, 1.25, 22.27], [9.64, 3.75, 24.29], [11.24, 0.03, 26.31], [14.45, 0.03, 2.04], [12.85, 3.75, 4.06], [12.85, 1.25, 6.08], [14.45, 4.96, 8.1], [14.45, 2.47, 10.12], [12.84, 6.19, 12.15], [12.84, 3.71, 14.18], [12.84, 6.19, 16.2], [14.45, 2.47, 18.23], [14.45, 4.96, 20.25], [12.84, 1.25, 22.27], [12.85, 3.75, 24.29], [14.45, 0.03, 26.31], [1.61, 4.17, 2.03], [0.0, 2.09, 2.03], [1.61, 5.8, 4.06], [1.61, 1.69, 4.07], [1.61, 3.32, 6.08], [0.0, 5.39, 6.1], [1.61, 0.83, 8.11], [-0.0, 2.9, 8.12], [0.01, 4.53, 10.14], [-0.0, 0.42, 10.14], [1.61, 4.22, 12.26], [0.01, 2.06, 12.16], [1.61, 1.67, 14.18], [0.01, 2.06, 16.19], [1.61, 4.22, 16.09], [-0.0, 0.42, 18.21], [0.01, 4.54, 18.21], [-0.0, 2.9, 20.23], [1.61, 0.83, 20.24], [0.0, 5.39, 22.25], [1.61, 3.32, 22.27], [1.61, 1.69, 24.28], [1.61, 5.8, 24.29], [0.0, 2.09, 26.32], [1.61, 4.17, 26.32], [4.82, 4.17, 2.03], [3.21, 2.09, 2.03], [4.82, 5.8, 4.06], [4.82, 1.69, 4.07], [4.82, 3.31, 6.08], [3.21, 5.39, 6.1], [4.82, 0.82, 8.1], [3.21, 2.9, 8.12], [3.2, 4.54, 10.14], [3.21, 0.42, 10.14], [4.81, 4.13, 12.15], [3.2, 2.06, 12.16], [4.78, 5.71, 14.18], [4.8, 1.68, 14.18], [3.2, 2.06, 16.19], [4.81, 4.13, 16.2], [3.21, 0.42, 18.21], [3.2, 4.54, 18.21], [3.21, 2.9, 20.23], [4.82, 0.82, 20.24], [3.21, 5.39, 22.25], [4.82, 3.32, 22.27], [4.82, 1.69, 24.28], [4.82, 5.8, 24.29], [3.21, 2.09, 26.32], [4.82, 4.17, 26.32], [8.03, 4.17, 2.03], [6.42, 2.09, 2.03], [8.03, 5.8, 4.06], [8.03, 1.69, 4.07], [8.03, 3.32, 6.08], [6.42, 5.39, 6.1], [8.03, 0.82, 8.1], [6.42, 2.9, 8.12], [6.43, 4.53, 10.13], [6.44, 0.41, 10.15], [8.04, 4.12, 12.15], [6.42, 2.05, 12.17], [8.02, 5.73, 14.18], [8.05, 1.66, 14.18], [6.42, 2.05, 16.18], [8.04, 4.12, 16.2], [6.44, 0.41, 18.2], [6.42, 4.53, 18.22], [6.42, 2.9, 20.23], [8.03, 0.82, 20.24], [6.42, 5.39, 22.25], [8.03, 3.32, 22.28], [8.03, 1.69, 24.28], [8.03, 5.8, 24.29], [6.42, 2.09, 26.32], [8.03, 4.17, 26.32], [11.24, 4.17, 2.03], [9.64, 2.09, 2.03], [11.24, 5.8, 4.06], [11.24, 1.69, 4.07], [11.24, 3.32, 6.08], [9.64, 5.4, 6.1], [11.24, 0.82, 8.1], [9.64, 2.9, 8.12], [9.64, 4.53, 10.13], [9.64, 0.4, 10.15], [11.24, 4.12, 12.15], [9.64, 1.99, 12.21], [11.25, 5.73, 14.18], [11.22, 1.66, 14.17], [9.64, 1.99, 16.14], [11.24, 4.12, 16.2], [9.64, 0.4, 18.2], [9.64, 4.53, 18.22], [9.64, 2.9, 20.23], [11.24, 0.82, 20.24], [9.64, 5.4, 22.25], [11.24, 3.32, 22.28], [11.24, 1.69, 24.28], [11.24, 5.8, 24.29], [9.64, 2.09, 26.32], [11.24, 4.18, 26.32], [14.45, 4.17, 2.03], [12.85, 2.09, 2.03], [14.45, 5.8, 4.06], [14.45, 1.69, 4.07], [14.45, 3.31, 6.08], [12.85, 5.39, 6.1], [14.45, 0.82, 8.1], [12.84, 2.9, 8.12], [12.84, 4.53, 10.13], [12.83, 0.41, 10.15], [14.46, 4.13, 12.15], [12.85, 2.05, 12.17], [14.49, 5.71, 14.18], [14.47, 1.68, 14.18], [12.85, 2.05, 16.18], [14.46, 4.13, 16.2], [12.83, 0.41, 18.2], [12.84, 4.53, 18.22], [12.84, 2.9, 20.23], [14.45, 0.82, 20.24], [12.85, 5.39, 22.25], [14.45, 3.31, 22.27], [14.45, 1.69, 24.28], [14.45, 5.8, 24.29], [12.85, 2.09, 26.32], [14.45, 4.17, 26.32]], "top_of_the_easiest_route_A": [[1.61, 2.52, 0.0], [4.82, 2.52, 0.0], [8.03, 2.52, 0.0], [11.24, 2.52, 0.0], [14.45, 2.52, 0.0], [0.0, 0.5, 0.0], [0.0, 4.56, 0.0], [3.21, 0.5, 0.0], [3.21, 4.56, 0.0], [6.42, 0.5, 0.0], [6.42, 4.56, 0.0], [9.64, 0.5, 0.0], [9.64, 4.56, 0.0], [12.85, 0.5, 0.0], [12.85, 4.56, 0.0], [1.6, 0.03, 2.04], [-0.0, 3.75, 4.06], [0.0, 1.25, 6.08], [1.61, 4.96, 8.1], [1.61, 2.47, 10.13], [0.0, 6.2, 12.13], [-0.02, 3.77, 14.18], [0.0, 6.2, 16.22], [1.61, 2.47, 18.22], [1.61, 4.96, 20.25], [0.0, 1.25, 22.27], [0.0, 3.75, 24.29], [1.61, 0.03, 26.3], [4.82, 0.03, 2.04], [3.21, 3.75, 4.06], [3.21, 1.25, 6.08], [4.82, 4.96, 8.11], [4.82, 2.45, 10.15], [3.2, 6.2, 12.13], [3.25, 3.79, 14.18], [3.21, 6.2, 16.22], [4.82, 2.45, 18.2], [4.82, 4.96, 20.24], [3.21, 1.25, 22.26], [3.21, 3.75, 24.29], [4.82, 0.03, 26.3], [8.03, 0.03, 2.04], [6.42, 3.75, 4.06], [6.42, 1.25, 6.09], [8.02, 4.96, 8.1], [8.02, 2.46, 10.12], [6.43, 6.18, 12.15], [6.45, 3.73, 14.18], [6.43, 6.18, 16.2], [8.02, 2.46, 18.23], [8.02, 4.96, 20.25], [6.42, 1.25, 22.26], [6.42, 3.75, 24.29], [8.03, 0.03, 26.3], [11.24, 0.03, 2.04], [9.64, 3.75, 4.06], [9.63, 1.25, 6.08], [11.25, 4.96, 8.11], [11.25, 2.48, 10.13], [9.62, 6.15, 12.05], [9.63, 3.69, 14.18], [9.62, 6.15, 16.3], [11.25, 2.48, 18.22], [11.25, 4.96, 20.24], [9.64, 1.25, 22.27], [9.64, 3.75, 24.29], [11.24, 0.03, 26.3], [14.45, 0.03, 2.04], [12.85, 3.75, 4.06], [12.85, 1.25, 6.08], [14.45, 4.96, 8.12], [14.46, 2.48, 10.14], [12.82, 6.2, 12.29], [12.87, 3.65, 14.18], [12.82, 6.2, 16.06], [14.46, 2.48, 18.21], [14.45, 4.96, 20.23], [12.85, 1.25, 22.26], [12.85, 3.75, 24.29], [14.45, 0.03, 26.3], [1.61, 4.18, 2.03], [0.0, 2.09, 2.03], [1.6, 5.8, 4.06], [1.61, 1.69, 4.07], [1.61, 3.31, 6.08], [-0.0, 5.39, 6.1], [1.61, 0.82, 8.11], [0.0, 2.9, 8.12], [0.01, 4.53, 10.13], [-0.02, 0.42, 10.13], [1.6, 4.1, 12.2], [0.07, 2.02, 12.23], [1.61, 5.74, 14.18], [0.07, 2.02, 16.12], [1.6, 4.1, 16.15], [-0.02, 0.43, 18.22], [0.01, 4.53, 18.22], [0.0, 2.9, 20.23], [1.61, 0.82, 20.24], [-0.0, 5.39, 22.25], [1.61, 3.31, 22.27], [1.61, 1.69, 24.28], [1.61, 5.8, 24.29], [0.0, 2.09, 26.32], [1.61, 4.18, 26.32], [4.82, 4.17, 2.03], [3.21, 2.09, 2.03], [4.82, 5.8, 4.06], [4.82, 1.69, 4.07], [4.82, 3.31, 6.08], [3.21, 5.39, 6.1], [4.82, 0.82, 8.11], [3.21, 2.9, 8.13], [3.2, 4.53, 10.13], [3.22, 0.41, 10.16], [4.82, 4.14, 12.14], [3.13, 2.05, 12.22], [4.81, 5.73, 14.18], [4.81, 1.8, 14.18], [3.13, 2.05, 16.13], [4.82, 4.14, 16.21], [3.22, 0.41, 18.19], [3.2, 4.53, 18.22], [3.21, 2.9, 20.22], [4.82, 0.82, 20.24], [3.21, 5.39, 22.25], [4.82, 3.31, 22.27], [4.82, 1.69, 24.28], [4.82, 5.8, 24.29], [3.21, 2.09, 26.32], [4.82, 4.17, 26.32], [8.03, 4.18, 2.03], [6.42, 2.09, 2.03], [8.03, 5.8, 4.06], [8.03, 1.69, 4.07], [8.03, 3.31, 6.08], [6.42, 5.39, 6.09], [8.02, 0.82, 8.11], [6.42, 2.9, 8.12], [6.43, 4.53, 10.12], [6.41, 0.41, 10.17], [8.03, 4.12, 12.15], [6.43, 2.05, 12.17], [8.11, 5.78, 14.18], [8.06, 1.69, 14.18], [6.43, 2.05, 16.18], [8.03, 4.12, 16.2], [6.41, 0.41, 18.18], [6.43, 4.53, 18.23], [6.42, 2.9, 20.22], [8.02, 0.82, 20.24], [6.42, 5.39, 22.26], [8.03, 3.31, 22.27], [8.03, 1.69, 24.28], [8.03, 5.8, 24.29], [6.42, 2.09, 26.32], [8.03, 4.18, 26.32], [11.24, 4.17, 2.03], [9.64, 2.09, 2.03], [11.24, 5.8, 4.06], [11.24, 1.69, 4.07], [11.24, 3.31, 6.08], [9.64, 5.39, 6.1], [11.24, 0.82, 8.1], [9.63, 2.9, 8.12], [9.64, 4.52, 10.11], [9.64, 0.42, 10.14], [11.24, 4.14, 12.23], [9.64, 2.05, 12.15], [10.63, 6.51, 14.18], [11.25, 1.66, 14.18], [9.65, 2.05, 16.2], [11.25, 4.14, 16.12], [9.64, 0.42, 18.21], [9.64, 4.52, 18.24], [9.63, 2.9, 20.23], [11.24, 0.82, 20.24], [9.64, 5.39, 22.25], [11.24, 3.31, 22.27], [11.24, 1.69, 24.28], [11.24, 5.8, 24.29], [9.64, 2.09, 26.32], [11.24, 4.18, 26.32], [14.45, 4.17, 2.03], [12.85, 2.09, 2.03], [14.45, 5.8, 4.06], [14.45, 1.69, 4.07], [14.45, 3.32, 6.08], [12.85, 5.39, 6.1], [14.45, 0.82, 8.1], [12.85, 2.9, 8.13], [12.84, 4.54, 10.15], [12.85, 0.42, 10.14], [14.46, 4.11, 12.16], [12.85, 2.04, 12.17], [14.54, 5.7, 14.18], [14.48, 1.68, 14.18], [12.86, 2.04, 16.18], [14.47, 4.11, 16.19], [12.85, 0.42, 18.21], [12.84, 4.54, 18.2], [12.85, 2.9, 20.22], [14.45, 0.82, 20.25], [12.85, 5.39, 22.25], [14.45, 3.32, 22.27], [14.45, 1.69, 24.28], [14.45, 5.8, 24.29], [12.85, 2.09, 26.32], [14.45, 4.18, 26.32]]}, "run_times": ["search for forms and paths on the learned potential PET-MAD (209 atoms): 4,558 s on 16 vCPUs (AMD EPYC).", "r²SCAN relaxations of forms, paths and saddles in the DFT code, 15 runs (80 to 209 atoms): 113 to 929 s each on 8 vCPUs (AMD EPYC).", "search for forms and paths on the learned potential PET-MAD, 5 runs (80 to 209 atoms): 2 to 1,022 s each on 8 vCPUs (AMD EPYC, Intel Xeon).", "r²SCAN single point, with a search for lower electronic states, in the DFT code, 12 runs (209 atoms): 26 to 44 s each on one H200.", "PBEsol stresses of the perfect crystal, for its lattice, in the DFT code (3 atoms): 22 s on 16 vCPUs (AMD EPYC).", "PBEsol single point, with a search for lower electronic states, in the DFT code, 3 runs (209 atoms): 18 to 22 s each on one H200.", "RPBE stresses of the perfect crystal, for its lattice, in the DFT code (3 atoms): 25 s on 16 vCPUs (AMD EPYC).", "RPBE single point, with a search for lower electronic states, in the DFT code, 3 runs (209 atoms): 19 to 23 s each on one H200.", "r²SCAN single point, with a search for lower electronic states, in the DFT code (210 atoms): 636 s on 16 vCPUs (AMD EPYC).", "PBEsol single point, with a search for lower electronic states, in the DFT code (210 atoms): 320 s on 16 vCPUs (AMD EPYC).", "RPBE single point, with a search for lower electronic states, in the DFT code (210 atoms): 329 s on 16 vCPUs (AMD EPYC).", "r²SCAN single point, with a search for lower electronic states, in the DFT code, 10 runs (80 to 81 atoms): 179 to 305 s each on 8 vCPUs (AMD EPYC).", "PBEsol single point, with a search for lower electronic states, in the DFT code, 4 runs (80 to 81 atoms): 87 to 138 s each on 8 vCPUs (AMD EPYC).", "RPBE single point, with a search for lower electronic states, in the DFT code, 4 runs (80 to 81 atoms): 111 to 132 s each on 8 vCPUs (AMD EPYC).", "r²SCAN relaxation (80 atoms): 51 s on 8 vCPUs (AMD EPYC).", "r²SCAN relaxation (431 atoms): 18 s on one H100.", "r²SCAN single point, with a search for lower electronic states, in the DFT code, 2 runs (431 to 432 atoms): 45 to 51 s each on one H100.", "PBEsol single point, with a search for lower electronic states, in the DFT code, 2 runs (431 to 432 atoms): 20 to 29 s each on one H100.", "RPBE single point, with a search for lower electronic states, in the DFT code, 2 runs (431 to 432 atoms): 24 to 31 s each on one H100."]}